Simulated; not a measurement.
{"material": "I-42d CuAlTe₂(001) on Pbam PbZrO₃(001)", "family": "junctions of semiconductors and insulators", "design": {"substrate": "PbZrO3", "film": "CuAlTe2", "fit": 1}, "method": "One abrupt interface between two stoichiometric slabs in vacuum, at 0 K, with the film strained to the substrate. Indices are on the axes of each space group's standard setting. Each crystal was relaxed beforehand in r²SCAN+rVV10 in VASP. The learned potential PET-MAD ranked its faces and endings, and with D3 chose the arrangement, and but for magnetic metals and some other magnets set the film's thinning and inner displacements and each slab's far face, which DFT holds as they are. r²SCAN+rVV10 in our DFT code (PAW, 480 eV, dipole correction) relaxed up to 6 Å on each side of the interface, and the same atoms of each slab alone, for up to three pairs of endings. The values are those of the pair with the highest work of separation less the cost of its two cuts, which is the potential's less what the bare slabs gain in DFT. Band edges are those of the unstrained bulk crystals in HSE06, plus any spin–orbit shift from r²SCAN in VASP, lined up by the atoms' potentials in each slab's middle, and followed to the interface along any field there.", "check_against_measurements": {"summary": "The valence offsets were compared with published measurements on 103 pairs, whatever face was measured, and the conduction offsets on 40, many of them derived from measured gaps. They were 0.91 and 0.93 eV off (root mean square). Half of the valence offsets were within 0.38 eV, but 19 missed by over 1 eV, and the worst by 3.9 eV. Sorted afterwards, those with a face that is said to be made neutral by a partly filled plane, or with a warning of a field, did no better than predicting no change, and those with a gap of over 6 eV were about 1.2 eV off. The work and the dipole are unchecked. About a fifth of the library was added after this comparison: most of its magnets, ordered alloys and semimetals, every crystal of over 24 atoms, and those with Pr, Nd or a noble gas.", "properties": {"valence offset": {"bar": "missed, with a mean error in a change of 0.92 eV, against a bar of 0.35 and 1.76 for predicting no change", "least_change_taken_as_resolved": "0.95 eV"}, "conduction offset": {"bar": "missed, with a mean error in a change of 0.70 eV, against a bar of 0.35 and 1.42 for predicting no change", "least_change_taken_as_resolved": "0.95 eV"}}}, "known_limit": "Our DFT code often warns that a k-mesh, which is shifted off Γ, lacks the crystal's symmetry. For 107 bulk crystals with that warning, the HSE06 gaps were within 0.1 eV of VASP's. Its effect on the slabs is untested.", "warnings": ["Only those faces of PbZrO₃ that have small cells were tried, so it may have one of lower energy.", "Nothing tests how far the two crystals would react in time, or whether this interface could be grown. Other faces, endings or oxygen contents can give very different values."], "caution": "Some of these results are doubtful; see the notes after them.", "substrate": {"formula": "PbZrO3", "space_group": "Pbam", "lattice_lengths_A": [5.88, 11.804, 8.193], "face": "(001)", "cells_in_the_ending": 1, "outer_planes_before_relaxing": "O₄, Zr₄O₄ at 0.5 Å, Pb₄O₄ at 2.4 Å", "on_the_relaxed_bare_face": "each element's outermost atom lies at a depth of 0.0 Å for O, 0.4 Å for Zr and 2.2 Å for Pb", "hse06_gap_eV": 3.53, "r2scan_rvv10_gap_without_spin_orbit_coupling_eV": 3.12, "spin_orbit_coupling_included": true, "bare_ionisation_energy_eV": 5.81, "bare_electron_affinity_eV": 2.28}, "film": {"formula": "CuAlTe2", "space_group": "I-42d", "lattice_lengths_A": [6.017, 6.017, 11.96], "face": "(001)", "cells_in_the_ending": 1, "outer_planes_before_relaxing": "Te, CuAl at 1.5 Å, Te₂ at 3.0 Å (the cut goes through a plane of Te₂, and leaves it partly filled, with Te)", "on_the_relaxed_bare_face": "each element's outermost atom lies at a depth of 0.0 Å for Te, 2.0 Å for Cu and 2.1 Å for Al", "note": "The lattice lengths are the unstrained crystal's, and the bare levels the strained film's.", "hse06_gap_eV": 2.11, "r2scan_rvv10_gap_without_spin_orbit_coupling_eV": 1.69, "spin_orbit_coupling_included": true, "bare_ionisation_energy_eV": 5.92, "bare_electron_affinity_eV": 3.81}, "fit": "2 cells of CuAlTe₂(001) on 1 of PbZrO₃(001), with [010] along [100], in 69.4 Å² and 176 atoms; the film is strained by −1.9% and −2.3% in the plane and +2.7% along its normal", "values": {"valence_offset_eV": 0.02, "conduction_offset_eV": -1.4, "work_of_separation_J_per_m2": 0.35, "shortest_distance_across_A": 2.83, "interface_dipole_eV": 0.13, "alignment": "between types I and II, as the two valence edges are nearly level"}, "standard_errors": {"valence_offset_eV": 0.01, "conduction_offset_eV": 0.01}, "definitions": {"valence_offset_eV": "The film's valence edge less the substrate's.", "conduction_offset_eV": "The film's conduction edge less the substrate's.", "work_of_separation_J_per_m2": "The energy to part the interface into two relaxed slabs, with the film still strained.", "shortest_distance_across_A": "The shortest distance between an atom of the substrate and one of the film.", "interface_dipole_eV": "How far joining raises the film's levels against the substrate's, from where a common vacuum level puts them.", "standard_errors": "Rough allowances for tied endings, a field in a slab, charge in r²SCAN's bands or a semimetal's gap on the k-mesh. They aren't statistical, and leave out the method's own error."}, "search": ["the learned potential PET-MAD, with D3's dispersion, relaxed 30 placings of 3 pairs of endings, and has a work of separation of 0.40 J/m² for this one", "PbZrO₃ ends, before relaxing and in one cell of its face, in O₄, Zr₄O₄ at 0.5 Å, Pb₄O₄ at 2.4 Å", "CuAlTe₂ ends, before relaxing and in one cell of its face, in Te, CuAl at 1.5 Å, Te₂ at 3.0 Å (the cut goes through a plane of Te₂, and leaves it partly filled, with Te)"], "other_endings": ["in the same DFT with PbZrO₃ ending in Zr₄O₄, O₄ at 0.5 Å, Pb₄O₄ at 2.3 Å, which ranks 0.01 J/m² behind: valence offset +0.00 eV, conduction offset −1.42 eV, dipole +0.14 eV and work of separation 0.35 J/m², with a bare ionisation energy of 5.78 eV for PbZrO₃ and Te–O nearest across (its joined cell's furthest atom, of Cu, moved 0.86 Å)", "in the same DFT with PbZrO₃ ending in Pb₄O₄, Zr₄O₄ at 1.9 Å, O₄ at 2.3 Å, which ranks 0.12 J/m² behind: valence offset −0.18 eV, conduction offset −1.60 eV, dipole +0.37 eV and work of separation 0.24 J/m², with a bare ionisation energy of 5.37 eV for PbZrO₃ and Te–O nearest across (its joined cell's furthest atom, of Cu, moved 0.83 Å)", "another pair of endings ties with the first, in this ranking or in the potential's alone, so its values could have come first"], "bonding": "shortest distance across 2.83 Å (Te–O, the film's atom first); contacts within 1.17 times their covalent radii and 0.7 Å of both atoms' shortest: Te–Zr 5.8 per nm² at 3.31–3.43 Å", "structure": {"cell_A": [[5.88, 0.0, 0.0], [0.0, 11.804, 0.0], [0.0, 0.0, 60.48]], "symbols": "Pb Pb Pb Pb O O O O O O O O Zr Zr Zr Zr O O O O Pb Pb Pb Pb O O O O O O O O Zr Zr Zr Zr O O O O Pb Pb Pb Pb O O O O O O O O Zr Zr Zr Zr O O O O Pb Pb Pb Pb O O O O O O O O Zr Zr Zr Zr O O O O Pb Pb Pb Pb O O O O O O O O Zr Zr Zr Zr O O O O Pb Pb Pb Pb O O O O O O O O Zr Zr Zr Zr O O O O Te Cu Al Te Te Cu Al Te Te Cu Al Te Te Cu Al Te Te Cu Al Te Te Cu Al Te Te Cu Al Te Te Cu Al Te Te Cu Al Te Te Cu Al Te Te Cu Al Te Te Cu Al Te Te Cu Al Te Te Cu Al Te", "substrate_atoms": 120, "positions_from_the_learned_potential_A": [[0.82, 1.59, 6.52], [4.79, 10.03, 6.86], [3.76, 4.32, 6.52], [1.85, 7.67, 6.87], [1.24, 9.85, 6.83], [4.61, 2.26, 6.99], [4.18, 7.85, 6.83], [1.67, 3.64, 6.99], [0.28, 0.32, 8.42], [3.23, 5.58, 8.42], [0.26, 6.09, 8.66], [3.19, 11.62, 8.65], [4.49, 7.27, 8.79], [1.43, 4.41, 8.93], [4.36, 1.49, 8.93], [1.54, 10.44, 8.79], [5.47, 9.19, 8.93], [0.03, 3.01, 9.43], [2.97, 2.89, 9.43], [2.53, 8.52, 8.93], [1.24, 1.54, 10.91], [4.63, 10.25, 10.93], [4.18, 4.36, 10.91], [1.69, 7.46, 10.92], [1.18, 10.56, 10.86], [4.71, 1.02, 10.94], [4.12, 7.15, 10.86], [1.77, 4.88, 10.94], [0.18, 2.82, 12.7], [5.7, 8.99, 12.7], [2.76, 8.72, 12.7], [3.12, 3.09, 12.7], [1.42, 4.43, 12.96], [4.46, 7.37, 12.96], [1.52, 10.34, 12.96], [4.36, 1.47, 12.96], [0.0, 5.9, 13.14], [2.94, 0.0, 13.14], [0.0, 0.0, 13.35], [2.94, 5.9, 13.35], [1.19, 1.45, 15.01], [4.69, 10.35, 15.01], [4.13, 4.45, 15.01], [1.75, 7.35, 15.01], [1.32, 9.95, 15.01], [4.56, 1.86, 15.01], [4.26, 7.76, 15.01], [1.62, 4.04, 15.01], [0.0, 0.0, 16.67], [2.94, 5.9, 16.67], [0.0, 5.9, 16.87], [2.94, 0.0, 16.87], [4.46, 7.37, 17.05], [1.42, 4.43, 17.05], [4.36, 1.47, 17.05], [1.52, 10.34, 17.05], [5.7, 8.99, 17.32], [0.18, 2.82, 17.32], [3.12, 3.09, 17.32], [2.76, 8.72, 17.32], [1.23, 1.52, 19.1], [4.65, 10.28, 19.1], [4.17, 4.38, 19.1], [1.71, 7.42, 19.1], [1.18, 10.69, 19.1], [4.7, 1.11, 19.1], [4.12, 7.01, 19.1], [1.76, 4.79, 19.1], [0.18, 2.82, 20.89], [5.7, 8.99, 20.89], [2.76, 8.72, 20.89], [3.12, 3.09, 20.89], [1.42, 4.43, 21.16], [4.46, 7.37, 21.16], [1.52, 10.34, 21.16], [4.36, 1.47, 21.16], [0.0, 5.9, 21.34], [2.94, 0.0, 21.34], [0.0, 0.0, 21.54], [2.94, 5.9, 21.54], [1.19, 1.45, 23.2], [4.69, 10.35, 23.2], [4.13, 4.45, 23.2], [1.75, 7.35, 23.2], [1.32, 9.95, 23.2], [4.56, 1.86, 23.2], [4.26, 7.76, 23.2], [1.62, 4.04, 23.2], [0.0, 0.0, 24.86], [2.94, 5.9, 24.86], [5.88, 5.9, 24.92], [2.94, 0.0, 24.98], [4.47, 7.36, 25.25], [1.41, 4.45, 25.25], [4.37, 1.46, 25.25], [1.51, 10.35, 25.26], [5.76, 8.94, 25.52], [0.13, 2.85, 25.52], [3.06, 3.04, 25.57], [2.82, 8.76, 25.57], [1.39, 1.69, 27.4], [4.45, 10.13, 27.44], [4.28, 4.24, 27.43], [1.55, 7.59, 27.39], [1.32, 10.68, 27.31], [4.59, 1.11, 27.3], [4.38, 7.02, 27.3], [1.53, 4.78, 27.3], [0.03, 2.95, 29.03], [5.82, 8.89, 29.04], [2.9, 8.82, 28.87], [2.98, 2.94, 28.88], [1.44, 4.55, 29.27], [4.43, 7.26, 29.25], [1.44, 10.46, 29.27], [4.44, 1.36, 29.25], [0.04, 5.94, 29.62], [2.99, 11.76, 29.44], [0.05, 0.05, 29.69], [2.99, 5.85, 29.52], [5.1, 2.49, 53.96], [4.3, 3.71, 51.97], [0.24, 7.7, 51.84], [2.26, 2.84, 50.56], [5.06, 5.7, 50.53], [3.68, 7.25, 49.01], [0.77, 4.31, 49.0], [5.16, 2.79, 47.46], [2.22, 5.82, 47.47], [0.75, 7.25, 45.94], [3.69, 4.3, 45.92], [5.22, 5.78, 44.4], [2.15, 2.83, 44.39], [0.75, 4.31, 42.85], [3.69, 7.26, 42.87], [2.22, 5.74, 41.32], [5.16, 2.87, 41.32], [3.7, 4.3, 39.79], [0.75, 7.25, 39.78], [2.28, 2.83, 38.25], [5.09, 5.78, 38.25], [3.69, 7.25, 36.68], [0.74, 4.33, 36.75], [5.3, 2.7, 35.18], [2.24, 5.78, 35.15], [1.41, 7.82, 33.79], [3.26, 3.72, 33.95], [2.57, 2.75, 31.75], [5.1, 8.39, 53.96], [4.3, 9.61, 51.97], [0.24, 1.8, 51.84], [2.26, 8.74, 50.56], [5.06, 11.6, 50.53], [3.68, 1.35, 49.01], [0.77, 10.22, 49.0], [5.16, 8.69, 47.46], [2.22, 11.72, 47.47], [0.75, 1.35, 45.94], [3.69, 10.2, 45.92], [5.22, 11.68, 44.4], [2.15, 8.73, 44.39], [0.75, 10.21, 42.85], [3.69, 1.35, 42.87], [2.22, 11.64, 41.32], [5.16, 8.77, 41.32], [3.7, 10.2, 39.79], [0.75, 1.35, 39.78], [2.28, 8.73, 38.25], [5.09, 11.68, 38.25], [3.7, 1.35, 36.68], [0.74, 10.23, 36.75], [5.3, 8.6, 35.18], [2.24, 11.69, 35.15], [1.42, 1.91, 33.79], [3.25, 9.63, 33.95], [2.57, 8.66, 31.76]], "relaxed_positions_A": [[0.82, 1.59, 6.52], [4.79, 10.03, 6.86], [3.76, 4.32, 6.52], [1.85, 7.67, 6.87], [1.24, 9.85, 6.83], [4.61, 2.26, 6.99], [4.18, 7.85, 6.83], [1.67, 3.64, 6.99], [0.28, 0.32, 8.42], [3.23, 5.58, 8.42], [0.26, 6.09, 8.66], [3.19, 11.62, 8.65], [4.49, 7.27, 8.79], [1.43, 4.41, 8.93], [4.36, 1.49, 8.93], [1.54, 10.44, 8.79], [5.47, 9.19, 8.93], [0.03, 3.01, 9.43], [2.97, 2.89, 9.43], [2.53, 8.52, 8.93], [1.24, 1.54, 10.91], [4.63, 10.25, 10.93], [4.18, 4.36, 10.91], [1.69, 7.46, 10.92], [1.18, 10.56, 10.86], [4.71, 1.02, 10.94], [4.12, 7.15, 10.86], [1.77, 4.88, 10.94], [0.18, 2.82, 12.7], [5.7, 8.99, 12.7], [2.76, 8.72, 12.7], [3.12, 3.09, 12.7], [1.42, 4.43, 12.96], [4.46, 7.37, 12.96], [1.52, 10.34, 12.96], [4.36, 1.47, 12.96], [0.0, 5.9, 13.14], [2.94, 0.0, 13.14], [0.0, 0.0, 13.35], [2.94, 5.9, 13.35], [1.19, 1.45, 15.01], [4.69, 10.35, 15.01], [4.13, 4.45, 15.01], [1.75, 7.35, 15.01], [1.32, 9.95, 15.01], [4.56, 1.86, 15.01], [4.26, 7.76, 15.01], [1.62, 4.04, 15.01], [0.0, 0.0, 16.67], [2.94, 5.9, 16.67], [0.0, 5.9, 16.87], [2.94, 0.0, 16.87], [4.46, 7.37, 17.05], [1.42, 4.43, 17.05], [4.36, 1.47, 17.05], [1.52, 10.34, 17.05], [5.7, 8.99, 17.32], [0.18, 2.82, 17.32], [3.12, 3.09, 17.32], [2.76, 8.72, 17.32], [1.23, 1.52, 19.1], [4.65, 10.28, 19.1], [4.17, 4.38, 19.1], [1.71, 7.42, 19.1], [1.18, 10.69, 19.1], [4.7, 1.11, 19.1], [4.12, 7.01, 19.1], [1.76, 4.79, 19.1], [0.18, 2.82, 20.89], [5.7, 8.99, 20.89], [2.76, 8.72, 20.89], [3.12, 3.09, 20.89], [1.42, 4.43, 21.16], [4.46, 7.37, 21.16], [1.52, 10.34, 21.16], [4.36, 1.47, 21.16], [0.0, 5.9, 21.34], [2.94, 0.0, 21.34], [0.0, 0.0, 21.54], [2.94, 5.9, 21.54], [1.19, 1.45, 23.2], [4.69, 10.35, 23.2], [4.13, 4.45, 23.2], [1.75, 7.35, 23.2], [1.32, 9.95, 23.2], [4.56, 1.86, 23.2], [4.26, 7.76, 23.2], [1.62, 4.04, 23.2], [0.0, 0.0, 24.86], [2.94, 5.9, 24.86], [5.88, 5.9, 24.97], [2.94, -0.0, 25.01], [4.46, 7.36, 25.23], [1.42, 4.45, 25.23], [4.37, 1.46, 25.24], [1.51, 10.35, 25.24], [5.76, 8.94, 25.55], [0.13, 2.86, 25.55], [3.06, 3.04, 25.58], [2.81, 8.76, 25.58], [1.38, 1.67, 27.38], [4.49, 10.13, 27.4], [4.28, 4.24, 27.41], [1.58, 7.57, 27.39], [1.27, 10.7, 27.3], [4.62, 1.09, 27.3], [4.3, 7.0, 27.3], [1.6, 4.79, 27.3], [0.06, 2.93, 29.02], [5.8, 8.89, 29.04], [2.87, 8.82, 28.95], [3.01, 2.95, 28.96], [1.45, 4.56, 29.25], [4.43, 7.25, 29.24], [1.43, 10.47, 29.25], [4.45, 1.34, 29.24], [0.02, 5.92, 29.61], [2.97, 11.78, 29.45], [0.03, 0.03, 29.75], [2.96, 5.88, 29.59], [5.11, 2.49, 53.97], [4.31, 3.71, 51.98], [0.25, 7.7, 51.85], [2.28, 2.83, 50.58], [5.07, 5.69, 50.55], [3.69, 7.25, 49.02], [0.79, 4.31, 49.01], [5.18, 2.78, 47.47], [2.24, 5.82, 47.48], [0.77, 7.25, 45.95], [3.7, 4.3, 45.93], [5.24, 5.77, 44.41], [2.17, 2.83, 44.4], [0.77, 4.31, 42.86], [3.7, 7.25, 42.88], [2.24, 5.74, 41.33], [5.18, 2.87, 41.34], [3.71, 4.3, 39.81], [0.76, 7.25, 39.79], [2.3, 2.82, 38.26], [5.11, 5.78, 38.26], [3.72, 7.25, 36.7], [0.77, 4.33, 36.75], [5.27, 2.73, 35.2], [2.25, 5.81, 35.17], [1.38, 7.83, 33.81], [3.24, 3.75, 33.9], [2.56, 2.69, 31.75], [5.11, 8.39, 53.97], [4.31, 9.61, 51.98], [0.25, 1.8, 51.85], [2.28, 8.74, 50.58], [5.07, 11.6, 50.55], [3.69, 1.35, 49.02], [0.79, 10.21, 49.01], [5.18, 8.69, 47.47], [2.24, 11.72, 47.48], [0.77, 1.35, 45.95], [3.7, 10.2, 45.93], [5.24, 11.68, 44.41], [2.17, 8.73, 44.4], [0.77, 10.21, 42.86], [3.7, 1.35, 42.88], [2.24, 11.64, 41.33], [5.18, 8.77, 41.34], [3.71, 10.2, 39.81], [0.76, 1.35, 39.79], [2.3, 8.73, 38.26], [5.11, 11.68, 38.26], [3.72, 1.35, 36.71], [0.77, 10.24, 36.75], [5.27, 8.64, 35.2], [2.25, 11.71, 35.17], [1.37, 1.93, 33.81], [3.24, 9.66, 33.9], [2.56, 8.6, 31.76]], "largest_force_eV_per_A": 0.054}, "notes_on_the_results": {"warnings": ["CuAlTe₂'s bare levels, and so the dipole, are those of its partly filled plane, and may be far from a real surface's. So may the line-up, where the crystals hardly bond."]}, "run_times": ["structure search with the learned potential PET-MAD and D3 (176 atoms): 608 s on 16 vCPUs (AMD EPYC).", "r²SCAN+rVV10 potentials and edges of a bulk crystal in our DFT code, 2 runs (8 to 40 atoms): 8 to 16 s each on 16 vCPUs (AMD EPYC, Intel Xeon).", "HSE06 band edges of a bulk crystal in our DFT code (40 atoms): 50 s on 60 vCPUs (AMD EPYC).", "HSE06 band edges of a bulk crystal in our DFT code (8 atoms): 17 s on 16 vCPUs (AMD EPYC).", "r²SCAN+rVV10 relaxation of a slab in our DFT code, 7 runs (56 to 176 atoms): 113 to 3,085 s each on 16 vCPUs (AMD EPYC, Intel Xeon).", "r²SCAN+rVV10 single point of a slab in our DFT code, 7 runs (56 to 176 atoms): 42 to 806 s each on 16 vCPUs (AMD EPYC)."]}